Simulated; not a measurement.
{"series": "The 180° wall on (10-10), the zigzag inversion boundary IDB*, in AlN with about 83% of its Al replaced, in arrangement 1", "what_changes": "the guests", "about": "These values are gathered from the members' own records, and the series may have further members that aren't given here. A pair of members is compared in the methods that have both. The methods disagree on it if two put it in opposite orders, each by more than any stated margin, and it's otherwise too close to tell if one is within that margin. Signs are counted likewise. A percentage is null where the mean size is within the margin. Agreement between methods doesn't show that they're right.", "quantities": [{"quantity": "the wall's energy, in mJ/m²", "methods_and_checks": ["Plane-wave PAW DFT at 0 K in the DFT code. The structures are r²SCAN+rVV10's, and the other methods are single points on those, scaled to their own lattices. No directly measured wall energy was found to check these against."], "members": [{"member": "Ga", "r²SCAN+rVV10": 333.0, "r²SCAN": 317.0, "PBEsol": 312.0, "LDA": 334.0, "HSE06": 311.0}, {"member": "Sc and Ga in the ratio 1:1", "r²SCAN+rVV10": 184.0, "r²SCAN": 177.0, "PBEsol": 163.0, "LDA": 171.0, "HSE06": 174.0}], "agreement": {"margin": 10.0, "all methods": {"on_each_member's_sign": {"agree": 2, "disagree": 0}, "on_each_pair's_order": {"agree": 1, "disagree": 0}}, "r²SCAN against r²SCAN+rVV10": {"on_each_member's_sign": {"agree": 2, "disagree": 0}, "on_each_pair's_order": {"agree": 1, "disagree": 0}, "mean_difference": -11.5, "mean_absolute_difference_as_percent_of_the_mean_size": 4.4, "mean_absolute_difference_in_changes_between_members_as_percent_of_their_mean_size": 6.0}, "PBEsol against r²SCAN+rVV10": {"on_each_member's_sign": {"agree": 2, "disagree": 0}, "on_each_pair's_order": {"agree": 1, "disagree": 0}, "mean_difference": -21.0, "mean_absolute_difference_as_percent_of_the_mean_size": 8.1, "mean_absolute_difference_in_changes_between_members_as_percent_of_their_mean_size": 0.0}, "LDA against r²SCAN+rVV10": {"on_each_member's_sign": {"agree": 2, "disagree": 0}, "on_each_pair's_order": {"agree": 1, "disagree": 0}, "mean_difference": -6.0, "mean_absolute_difference_as_percent_of_the_mean_size": 2.7, "mean_absolute_difference_in_changes_between_members_as_percent_of_their_mean_size": 9.4}, "HSE06 against r²SCAN+rVV10": {"on_each_member's_sign": {"agree": 2, "disagree": 0}, "on_each_pair's_order": {"agree": 1, "disagree": 0}, "mean_difference": -16.0, "mean_absolute_difference_as_percent_of_the_mean_size": 6.2, "mean_absolute_difference_in_changes_between_members_as_percent_of_their_mean_size": 8.1}}}, {"quantity": "the mean barrier to one step of the wall, in mJ/m²", "methods_and_checks": ["Plane-wave PAW DFT at 0 K in the DFT code. The structures are r²SCAN+rVV10's, and the other methods are single points on those, scaled to their own lattices. These barriers are for a periodic cell, and none has been checked against a measurement. In AlN eight defects' effects on one changed by 100% of their mean size, on average, in a cell of twice the area. The wall was held flat, so that all the rows of atoms in one plane reverse together. A wall that moves row by row meets lower barriers."], "members": [{"member": "Ga", "r²SCAN+rVV10": 559.0, "r²SCAN": 557.0, "PBEsol": 525.0, "LDA": 554.0, "HSE06": 560.0}, {"member": "Sc and Ga in the ratio 1:1", "r²SCAN+rVV10": 276.0, "r²SCAN": 277.0, "PBEsol": 252.0, "LDA": 267.0, "HSE06": 276.0}], "agreement": {"margin": 10.0, "all methods": {"on_each_member's_sign": {"agree": 2, "disagree": 0}, "on_each_pair's_order": {"agree": 1, "disagree": 0}}, "r²SCAN against r²SCAN+rVV10": {"on_each_member's_sign": {"agree": 2, "disagree": 0}, "on_each_pair's_order": {"agree": 1, "disagree": 0}, "mean_difference": -0.5, "mean_absolute_difference_as_percent_of_the_mean_size": 0.4, "mean_absolute_difference_in_changes_between_members_as_percent_of_their_mean_size": 1.1}, "PBEsol against r²SCAN+rVV10": {"on_each_member's_sign": {"agree": 2, "disagree": 0}, "on_each_pair's_order": {"agree": 1, "disagree": 0}, "mean_difference": -29.0, "mean_absolute_difference_as_percent_of_the_mean_size": 6.9, "mean_absolute_difference_in_changes_between_members_as_percent_of_their_mean_size": 3.5}, "LDA against r²SCAN+rVV10": {"on_each_member's_sign": {"agree": 2, "disagree": 0}, "on_each_pair's_order": {"agree": 1, "disagree": 0}, "mean_difference": -7.0, "mean_absolute_difference_as_percent_of_the_mean_size": 1.7, "mean_absolute_difference_in_changes_between_members_as_percent_of_their_mean_size": 1.4}, "HSE06 against r²SCAN+rVV10": {"on_each_member's_sign": {"agree": 2, "disagree": 0}, "on_each_pair's_order": {"agree": 1, "disagree": 0}, "mean_difference": 0.5, "mean_absolute_difference_as_percent_of_the_mean_size": 0.1, "mean_absolute_difference_in_changes_between_members_as_percent_of_their_mean_size": 0.4}}}]}